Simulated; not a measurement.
{"series": "On bare NiO(100), HL hands one L to one Ni atom, while the rest of it bonds to an O atom", "what_changes": "the ligand L", "about": "These values are gathered from the members' own records, and the series may have further members that aren't given here. A pair of members is compared in the methods that have both. The methods disagree on it if two put it in opposite orders, each by more than any stated margin, and it's otherwise too close to tell if one is within that margin. Signs are counted likewise. A percentage is null where the mean size is within the margin. Agreement between methods doesn't show that they're right.", "quantities": [{"quantity": "the adsorption energy, in eV", "methods_and_checks": ["A model of a step in thermal atomic layer etching. Materials and reagents are varied systematically, so this pair needn't be a known or workable etch. A star marks what is bound to the surface. Each gas is the one written molecule, though some would condense or form dimers, as those of Al and Ga do strongly. Plane-wave PAW DFT on slabs in the DFT code, with no zero-point terms. A learned potential proposed the structures, r²SCAN+rVV10 converged them, and any other method is a single point on those. This sort of step hasn't been checked against measurements on surfaces. RPBE has no dispersion term, so can put a state that dispersion binds, as it does a large adsorbed molecule, far too high. The methods' agreement is therefore also counted without it. A search with twice the effort and another seed led DFT to a highest saddle or a product over 0.1 eV lower in 8 of 28 repeated cases (by up to 1.19 eV), and to another sort of outcome in 3. On bare oxides alone, it found a lower one in 4 of 7."], "members": [{"member": "acac", "note": "O* + Hacac → O–H* + acac*. acac is acetylacetonate. HSE06-D3(BJ) is less sure here.", "r²SCAN+rVV10": -1.29, "HSE06-D3(BJ)": -1.08, "rev-vdW-DF2": -1.02, "RPBE": 0.33, "ωB97M-V": -1.16}, {"member": "hfac", "note": "O* + Hhfac → O–H* + hfac*. hfac is hexafluoroacetylacetonate. HSE06-D3(BJ) is less sure here.", "r²SCAN+rVV10": -1.19, "HSE06-D3(BJ)": -0.77, "rev-vdW-DF2": -0.84, "RPBE": 0.7}], "agreement": {"margin": 0.03, "all methods but RPBE": {"on_each_member's_sign": {"agree": 2, "disagree": 0}, "on_each_pair's_order": {"agree": 1, "disagree": 0}}, "all methods": {"on_each_member's_sign": {"agree": 0, "disagree": 2}, "on_each_pair's_order": {"agree": 1, "disagree": 0}}, "HSE06-D3(BJ) against r²SCAN+rVV10": {"on_each_member's_sign": {"agree": 2, "disagree": 0}, "on_each_pair's_order": {"agree": 1, "disagree": 0}, "mean_difference": 0.315, "mean_absolute_difference_as_percent_of_the_mean_size": 25.4, "mean_absolute_difference_in_changes_between_members_as_percent_of_their_mean_size": 210.0}, "rev-vdW-DF2 against r²SCAN+rVV10": {"on_each_member's_sign": {"agree": 2, "disagree": 0}, "on_each_pair's_order": {"agree": 1, "disagree": 0}, "mean_difference": 0.31, "mean_absolute_difference_as_percent_of_the_mean_size": 25.0, "mean_absolute_difference_in_changes_between_members_as_percent_of_their_mean_size": 80.0}, "RPBE against r²SCAN+rVV10": {"on_each_member's_sign": {"agree": 0, "disagree": 2}, "on_each_pair's_order": {"agree": 1, "disagree": 0}, "mean_difference": 1.75, "mean_absolute_difference_as_percent_of_the_mean_size": 141.5, "mean_absolute_difference_in_changes_between_members_as_percent_of_their_mean_size": 270.0}}}, {"quantity": "the reaction energy, in eV", "methods_and_checks": ["A model of a step in thermal atomic layer etching. Materials and reagents are varied systematically, so this pair needn't be a known or workable etch. A star marks what is bound to the surface. Each gas is the one written molecule, though some would condense or form dimers, as those of Al and Ga do strongly. Plane-wave PAW DFT on slabs in the DFT code, with no zero-point terms. A learned potential proposed the structures, r²SCAN+rVV10 converged them, and any other method is a single point on those. This sort of step hasn't been checked against measurements on surfaces. RPBE has no dispersion term, so can put a state that dispersion binds, as it does a large adsorbed molecule, far too high. The methods' agreement is therefore also counted without it. A search with twice the effort and another seed led DFT to a highest saddle or a product over 0.1 eV lower in 8 of 28 repeated cases (by up to 1.19 eV), and to another sort of outcome in 3. On bare oxides alone, it found a lower one in 4 of 7."], "members": [{"member": "acac", "note": "O* + Hacac → O–H* + acac*. acac is acetylacetonate. HSE06-D3(BJ) is less sure here.", "r²SCAN+rVV10": -1.41, "HSE06-D3(BJ)": -1.23, "rev-vdW-DF2": -0.95, "RPBE": 0.67, "ωB97M-V": -1.4}, {"member": "hfac", "note": "O* + Hhfac → O–H* + hfac*. hfac is hexafluoroacetylacetonate. HSE06-D3(BJ) is less sure here.", "r²SCAN+rVV10": -2.08, "HSE06-D3(BJ)": -1.66, "rev-vdW-DF2": -1.31, "RPBE": 0.65}], "agreement": {"margin": 0.03, "all methods but RPBE": {"on_each_member's_sign": {"agree": 2, "disagree": 0}, "on_each_pair's_order": {"agree": 1, "disagree": 0}}, "all methods": {"on_each_member's_sign": {"agree": 0, "disagree": 2}, "on_each_pair's_order": {"agree": 0, "disagree": 0, "too_close_to_tell": 1}}, "HSE06-D3(BJ) against r²SCAN+rVV10": {"on_each_member's_sign": {"agree": 2, "disagree": 0}, "on_each_pair's_order": {"agree": 1, "disagree": 0}, "mean_difference": 0.3, "mean_absolute_difference_as_percent_of_the_mean_size": 17.2, "mean_absolute_difference_in_changes_between_members_as_percent_of_their_mean_size": 35.8}, "rev-vdW-DF2 against r²SCAN+rVV10": {"on_each_member's_sign": {"agree": 2, "disagree": 0}, "on_each_pair's_order": {"agree": 1, "disagree": 0}, "mean_difference": 0.615, "mean_absolute_difference_as_percent_of_the_mean_size": 35.2, "mean_absolute_difference_in_changes_between_members_as_percent_of_their_mean_size": 46.3}, "RPBE against r²SCAN+rVV10": {"on_each_member's_sign": {"agree": 0, "disagree": 2}, "on_each_pair's_order": {"agree": 0, "disagree": 0, "too_close_to_tell": 1}, "mean_difference": 2.41, "mean_absolute_difference_as_percent_of_the_mean_size": 137.8, "mean_absolute_difference_in_changes_between_members_as_percent_of_their_mean_size": 97.0}}}]}